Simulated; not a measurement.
{"formula": "K3Al2Sb3", "space_group": "Cmcm", "property": "Bader charges", "method": {"name": "r²SCAN+rVV10, with Bader's analysis of the density", "program": "our DFT code", "known_error": "In our tests on over 100 crystals, our DFT code's and VASP's mean charges of an element differed by 0.01 e in the median, and by about 0.3 e at most, in perchlorates, where our DFT code's match a calculation with all the electrons."}, "notes": ["Sites are numbered by element in the order of the structure's list, and are given only where an element's atoms differ by 0.05 e or more.", "A Bader charge is not an oxidation state: in a salt it's usually smaller, and in an alloy it also counts how the atoms share the space.", "Our own script averages the atoms' charges, and gives any maximum of the density on a bond between two like atoms of a non-metal or metalloid to those atoms.", "The values leave out spin–orbit coupling.", "The remaining notes are on the crystal's structure and ground state.", "Without spin–orbit coupling, a narrow gap in r²SCAN+rVV10 of a compound of Sb, Te, Hg or Tl can be too wide as well as too narrow."], "values": {"mean_charges_e": {"K": 0.77, "Al": 1.61, "Sb": -1.84}, "charges_of_unlike_sites_e": {"Sb1": -1.9, "Sb2": -1.82}, "mean_basin_volumes_Å3": {"K": 24.3, "Al": 11.1, "Sb": 58.7}}, "structure": {"cell": {"a": 20.839, "b": 7.763, "c": 6.705}, "sites": [["K", "4c", 0, 0.1378, 0.25], ["K", "8g", 0.1794, 0.8252, 0.25], ["Al", "8e", 0.4179, 0, 0], ["Sb", "4c", 0, 0.6894, 0.25], ["Sb", "8g", 0.1507, 0.3092, 0.25]], "relaxed_in": "r²SCAN+rVV10", "starting_structure": "a guess, made by putting other elements into another crystal's structure, and relaxing or resizing it with learned potentials"}, "ground_state": {"method": "r²SCAN+rVV10", "program": "our DFT code", "energy_above_hull_meV_per_atom": 0, "magnetic_order": "none"}, "notes_on_the_results": {"notes": ["The remaining notes are on the crystal's structure and ground state.", "The crystal's relaxation began in space group P2_1/m with 16 atoms in the primitive cell, and ended within 0.03 Å of the higher symmetry of space group Cmcm."]}, "run_times": {"this_property": ["Our DFT code, r²SCAN+rVV10 single point with Bader charges (16 atoms, 72 k-points): 20 s on 16 vCPUs (Intel Xeon)."]}}